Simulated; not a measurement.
{"reaction": "W(CO)5 + N2H4 → W(NH2)2(CO)5", "what": "Oxidative addition in the gas: the metal inserts into the N–NH2 bond of N2H4.", "about": "One reaction of two uncharged molecules in the gas. The first is a precursor for atomic layer or chemical vapour deposition, a fragment of one or the product of its earlier exchanges, and the other a co-reactant, etchant, by-product or radical that it may meet. Such reactions run where doses overlap, and are only analogues of those on a surface. The reaction was listed by rule, so the same pair may react faster in another way, and its molecules may never have been made. Each is taken as a monomer, though some, such as BH3 and many of Al's, dimerise. Formulas show which atoms are joined, and no multiple bonds.", "method": {"program": "PySCF 2.15.1, in Gaussian basis sets with density fitting. Elements beyond Kr have scalar-relativistic core potentials, and lighter ones no relativity.", "search": "The learned potential OrbMol-v2 searched each molecule's shapes, conformers and spins. It sought the path from random guesses with the bonds half made, and by drawing the free molecules together, and followed each saddle down on both sides. Isomers of one complex are taken to interconvert freely.", "structures": "The lowest few forms of each molecule and the lowest path's saddles were relaxed in ωB97X-D3(BJ), in def2-TZVP with def2-SVP on C and H. So were that path's intermediates, and the reactants' complex and the deepest one where the potential binds them by over 34 kJ/mol, in one whole spin. That functional also gave the harmonic vibrations (by finite differences), the dipoles, the Mayer bond orders and the Hirshfeld charges, whose free atoms are spherical, spin-restricted Hartree–Fock ones.", "energies": "Single points on those structures in def2-TZVPD, with no counterpoise correction. ωB97M-V is the main method, and each molecule has the spin that is lowest in it. Open shells are unrestricted, and so is a singlet saddle, pair's complex or molecule with a partly filled d shell, where ωB97X-D3(BJ) finds that lower. Those states were tested for stability only in that functional, from which the others start. The d⁰ molecules of Cr, Ru and Os were tested too, unless a doubt says otherwise, but are taken as open shells only where all four functionals prefer that by 8 kJ/mol or more, since exact exchange favours it. Other singlet molecules are restricted and untested. r²SCAN has no exact exchange, and usually puts barriers too low. Spin–orbit coupling is left out, but for the levels of free O, OH and halogen atoms, which are from separate first-order PBE0 runs in our DFT code.", "thermal_terms": "Ideal gases at 1 bar, of rigid rotors with unscaled harmonic vibrations, each in one conformer. The entropy of modes under about 100 cm⁻¹ is damped by Grimme's formula. All the methods share these terms."}, "known_errors": ["Against measurements on small molecules, ωB97M-V missed three of our five marks. Its reaction enthalpies are off by 7 kJ/mol on average (8%) in 27 cases with no transition metal, which passed, and by 20 (24%) in 14 with one, which missed. Its 16 rates of abstraction are off threefold on average, which passed. Its 12 other rates are off twentyfold, and their changes between like cases by 106%, which missed. The worst are its only two of transition metals: Ti(NMe2)4 with NH3 is ten million times too slow, for no known reason, and Fe(CO)4 with H2, which changes spin, 20,000 times too fast. Its 20 activation energies are off by 7 kJ/mol (42%), which missed. In that order CCSD(T), which lacks that Ti case, is off by 6%, 16%, elevenfold, eightfold and 21%. Four more cases have no calculated rate. Nearly all the rates are of silanes and germanes, and none is of Mo, W, Ru, Rh or Ir, nor of an exchange between centres, a silylation, an addition to an oxo or a transfer of O.", "In 47 random cases with a rate, most of them small, a separate search from other random starts gave one over ten times higher in 1 (2%), by 300,000 times, and over ten times lower in 2.", "DFT refines only the potential's lowest saddle for a stage, unless that fails. "], "molecules": {"W(CO)5": {"spin": "singlet", "charges_e": ["W +0.13"], "dipole_D": 3.02, "symmetry_number": 4}, "N2H4": {"spin": "singlet", "reacting_bonds": ["N–N 1.42 Å, order 1.08"], "charges_e": ["N -0.23"], "dipole_D": 2.04, "symmetry_number": 2}, "W(NH2)2(CO)5": {"spin": "singlet", "reacting_bonds": ["W–N 2.12 Å, order 0.81"], "charges_e": ["W +0.20"], "dipole_D": 0.97, "symmetry_number": 2}}, "the_parted_bond_in_the_product": "N–N 4.07 Å, order 0.04", "reaction_enthalpy_at_298_K_kJ_mol": {"ωB97M-V": -122.9, "PW6B95-D3(BJ)": -102.4, "PBE0-D3(BJ)": -95.5, "r²SCAN-D4": -112.5, "range": "27.4 kJ/mol, 25% of their mean size", "signs": "agree"}, "of_which_zero_point_kJ_mol": -6.1, "reaction_entropy_at_298_K_J_mol_K": -158.1, "ωB97M-V_reaction_free_energy_at_1_bar_kJ_mol": {"100 °C": -63.8, "200 °C": -48.4, "300 °C": -33.5, "400 °C": -19.0}, "paths": [{"whole_spin": "singlet", "tries": 216, "path": "The lowest found, which DFT didn't confirm whole, so it has no rate. A lower one may exist.", "stages": [{"no_saddle_in_DFT": "The potential has one between the reactants' complex and the product. DFT converged one from it, but its descents didn't reach those minima.", "electronic_energy_of_the_potentials_saddle_over_the_free_reactants_kJ_mol": {"ωB97M-V": 160.2, "PW6B95-D3(BJ)": 140.8, "PBE0-D3(BJ)": 143.8, "r²SCAN-D4": 111.8, "range": "48.4 kJ/mol, 35% of their mean size", "signs": "agree"}}], "lowest_complexes_found": [{"what": "the reactants' complex", "enthalpy_over_the_free_reactants_at_298_K_kJ_mol": {"ωB97M-V": -139.8, "PW6B95-D3(BJ)": -137.6, "PBE0-D3(BJ)": -143.1, "r²SCAN-D4": -144.5, "range": "6.9 kJ/mol, 5% of their mean size", "signs": "agree"}, "entropy_at_298_K_J_mol_K": -152.2, "parting": ["N–N 1.43 Å, order 1.06"], "forming": ["W–N 3.20 Å, order 0.00", "W–N 2.33 Å, order 0.40"], "charge_on_the_first_reactants_atoms_e": -0.25}]}], "doubts": ["Some of these results are doubtful; see the notes after them."], "notes_on_the_results": {"doubts": ["In ωB97X-D3(BJ) W(NH2)2(CO)5 has a singlet form at least 30 kJ/mol lower, in which a new C–N bond has formed, so it may not last."]}, "run_times": ["search over shapes, conformers and spins, with the learned potential OrbMol-v2, 3 runs (6 to 17 atoms): 16 to 158 s each on 4 vCPUs (AMD EPYC).", "ωB97X-D3(BJ) relaxations and vibrations, and single points in four functionals, in PySCF (11 atoms): 1,196 s on 8 vCPUs (AMD EPYC).", "ωB97X-D3(BJ) relaxations and vibrations, and single points in four functionals, in PySCF (6 atoms): 35 s on 4 vCPUs (AMD EPYC).", "ωB97X-D3(BJ) relaxations and vibrations, and single points in four functionals, in PySCF (17 atoms): 6,130 s on 16 vCPUs (AMD EPYC).", "search for a reaction's path, with the learned potential OrbMol-v2, 3 runs (17 atoms): 329 to 667 s each on 16 vCPUs (AMD EPYC, Intel Xeon).", "ωB97X-D3(BJ) saddle search and vibrations, and single points in four functionals, in PySCF (17 atoms): 19,904 s on 16 vCPUs (AMD EPYC).", "ωB97X-D3(BJ) relaxation of a complex, its vibrations, and single points in four functionals, in PySCF (17 atoms): 2,270 s on 16 vCPUs (Intel Xeon)."]}